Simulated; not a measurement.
{"formula": "NaCmSe2", "space_group": "R-3m", "property": "a calculation that gave no result", "of": {"calculation": "magnetocrystalline anisotropy", "settings": {"functional": "r2SCAN", "self-consistent": true}}, "method": {"name": "magnetocrystalline anisotropy, for the crystal as relaxed in r²SCAN+rVV10", "program": "dft"}, "notes": ["The remaining notes are on the crystal's structure and ground state.", "Nearly all the compounds of Cm from which the hull is built are copies of like elements' compounds, so a missing competing phase is likelier than usual.", "The gap in r²SCAN+rVV10 is typically 20 to 30% too narrow, by our tests.", "With spin–orbit coupling a gap in r²SCAN+rVV10 is usually too narrow, so it needn't be nearer the real one than the gap without.", "r²SCAN+rVV10 can choose the wrong magnetic order, or give one to a crystal that really has none."], "structure": {"cell": {"a": 4.195, "c": 20.612}, "sites": [["Na", "3a", 0, 0, 0], ["Cm", "3b", 0, 0, 0.5], ["Se", "6c", 0, 0, 0.2458]], "relaxed_in": "r²SCAN+rVV10", "starting_structure": "a guess, made by putting other elements into another crystal's structure, with its cell estimated from like compounds, by learned potentials and a fit to DFT's volumes"}, "ground_state": {"method": "r²SCAN+rVV10", "program": "dft", "energy_above_hull_meV_per_atom": 0, "magnetic_order": "antiferromagnetic"}, "notes_on_the_results": {"notes": ["The anisotropy is not settled, since second variation fails for a 5f shell, and self-consistent runs alone aren't made for an order of so low a symmetry. The finest k-mesh has 48 points, with 121 empty bands and a smearing of 0.05 eV."]}, "run_times": {"this_calculation": ["r²SCAN single point with force-theorem magnetic anisotropy (8 atoms, 48 k-points, spin-polarised): 1.8 min on 4 vCPUs (Intel Xeon).", "pymatgen, Ewald sums of magnetic dipoles: 1 s on 4 vCPUs (Intel Xeon).", "Together these used 7.3 vCPU-minutes."]}}